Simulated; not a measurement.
{"material": "P4/mmm TiAl(110) on Fm-3m AgBr(100)", "family": "metals on semiconductors and insulators", "design": {"substrate": "AgBr", "film": "TiAl", "fit": 1}, "method": "One abrupt interface between two stoichiometric slabs in vacuum, at 0 K, with the film strained to the substrate. Indices are on the axes of each space group's standard setting. Each crystal was relaxed beforehand in r²SCAN+rVV10 in VASP. The learned potential PET-MAD ranked its faces and endings, and with D3 chose the arrangement, and but for magnetic metals and some other magnets set the film's thinning and inner displacements and each slab's far face, which DFT holds as they are. r²SCAN+rVV10 in our DFT code (PAW, 480 eV, dipole correction) relaxed up to 6 Å on each side of the interface, and the same atoms of each slab alone, for up to three pairs of endings. The values are those of the pair with the highest work of separation less the cost of its two cuts, which is the potential's less what the bare slabs gain in DFT. Band edges are those of the unstrained bulk crystals in HSE06, plus any spin–orbit shift from r²SCAN in VASP, lined up by the atoms' potentials in each slab's middle, and followed to the interface along any field there.", "check_against_measurements": {"summary": "The barriers were compared with published measurements on 249 pairs, whatever face was measured and with a pair's two barriers related by its measured gap, and were 0.45 eV off for electrons and 0.53 for holes (root mean square), with the largest misses on wide gaps. Their differences between two substrates under one metal beat predicting none, though for electrons only narrowly without the gaps of over 5 eV, but those between two metals on one substrate didn't: they were 0.44 eV off against 0.38, though 70% of those measured at 0.2 eV or more had the right sign. The works were compared with those of 62 pairs, mostly from liquid drops on ceramics or glass and then raised by 28% (the median by which the solid metals' calculated surface energies exceed their liquids' measured surface tensions), and were 0.76 J/m² too high on average, most of all on nitrides, SiC and diamond, and their differences were worse than predicting none (1.04 against 0.54 J/m²). The dipole is unchecked. Where two metals' barriers were calculated to differ by 0.65 eV or more, the measured difference was typically a third of that, so a ranking of metals is the calculation's, and may not hold in real contacts. The 25 electron barriers that were calculated at 0.6 eV or less, with 1.5 eV or more for holes, were 0.5 eV too low on average. About a fifth of the library was added after this comparison: most of its magnets, ordered alloys and semimetals, every crystal of over 24 atoms, and those with Pr, Nd or a noble gas. Eleven electron barriers with those metals, seven of them Cr's, were then 0.77 eV off, or 0.43 without Cr on BN, which was 2.2 eV too low. Three more were stopped unfinished.", "properties": {"electron barrier": {"bar": "missed, with an error in a change of substrate of 0.63 eV, against a bar of 0.40 and 1.31 for predicting no change", "least_change_taken_as_resolved": "0.65 eV"}, "hole barrier": {"bar": "missed, with an error in a change of substrate of 0.80 eV, against a bar of 0.40 and 1.71 for predicting no change", "least_change_taken_as_resolved": "0.8 eV"}}, "failed": {"a barrier's change between two metals on one substrate": "an error of 0.44 eV, against a bar of 0.40 and 0.38 for predicting no change", "work of separation": "an error in a change of 1.04 J/m², against a bar of 0.45 and 0.54 for predicting no change"}}, "known_limit": "Against measurements of liquid metals on crystals with a gap, this method's works of separation did worse than predicting no change. They are those of ideal, clean faces, and can be many times the measured ones, above all on diamond, SiC and nitrides. Our DFT code often warns that a k-mesh, which is shifted off Γ, lacks the crystal's symmetry. For 107 bulk crystals with that warning, the HSE06 gaps were within 0.1 eV of VASP's. Its effect on the slabs is untested.", "warnings": ["Nothing tests how far the two crystals would react in time, or whether this interface could be grown. Other faces, endings or oxygen contents can give very different values."], "caution": "Some of these results are doubtful; see the notes after them.", "substrate": {"formula": "AgBr", "space_group": "Fm-3m", "lattice_lengths_A": [5.74, 5.74, 5.74], "face": "(100)", "cells_in_the_ending": 1, "outer_planes_before_relaxing": "AgBr, AgBr at 2.9 Å", "on_the_relaxed_bare_face": "each element's outermost atom lies at a depth of 0.0 Å for Br and 0.4 Å for Ag", "hse06_gap_eV": 1.94, "r2scan_rvv10_gap_without_spin_orbit_coupling_eV": 1.24, "spin_orbit_coupling_included": true, "bare_ionisation_energy_eV": 6.06, "bare_electron_affinity_eV": 4.12}, "film": {"formula": "TiAl", "space_group": "P4/mmm", "lattice_lengths_A": [2.806, 2.806, 4.061], "face": "(110)", "cells_in_the_ending": 1, "outer_planes_before_relaxing": "TiAl, TiAl at 2.0 Å", "on_the_relaxed_bare_face": "each element's outermost atom lies at a depth of 0.0 Å for Al and 0.0 Å for Ti", "note": "The lattice lengths are the unstrained crystal's, and the bare levels the strained film's.", "bare_work_function_eV": 4.13}, "fit": "1 cell of TiAl(110) on 1 of AgBr(100), with [001] along [011], in 16.5 Å² and 28 atoms; the film is strained by +2.3% and −0.1% in the plane and −1.1% along its normal", "values": {"electron_barrier_eV": -0.04, "hole_barrier_eV": 1.98, "work_of_separation_J_per_m2": 1.57, "shortest_distance_across_A": 2.46, "interface_dipole_eV": 0.06}, "standard_errors": {"electron_barrier_eV": 0.2, "hole_barrier_eV": 0.2, "interface_dipole_eV": 0.2}, "definitions": {"electron_barrier_eV": "The substrate's conduction edge less the Fermi level.", "hole_barrier_eV": "The Fermi level less the substrate's valence edge.", "work_of_separation_J_per_m2": "The energy to part the interface into two relaxed slabs, with the film still strained.", "shortest_distance_across_A": "The shortest distance between an atom of the substrate and one of the film.", "interface_dipole_eV": "How far joining raises the film's levels against the substrate's, from where a common vacuum level puts them.", "standard_errors": "Rough allowances for tied endings, a field in a slab, charge in r²SCAN's bands or a semimetal's gap on the k-mesh. They aren't statistical, and leave out the method's own error."}, "search": ["the learned potential PET-MAD, with D3's dispersion, relaxed 32 placings, and has a work of separation of 1.70 J/m² for this one", "AgBr ends, before relaxing and in one cell of its face, in AgBr, AgBr at 2.9 Å", "TiAl ends, before relaxing and in one cell of its face, in TiAl, TiAl at 2.0 Å", "TiAl's (110) is (100) on the fcc-like axes that are often used for it"], "other_endings": [], "bonding": "shortest distance across 2.46 Å (Al–Ag, the film's atom first); contacts within 1.17 times their covalent radii and 0.7 Å of both atoms' shortest: Al–Ag 6.1 per nm² at 2.46 Å, Ti–Br 6.1 per nm² at 2.70 Å", "structure": {"cell_A": [[4.059, 0.0, 0.0], [0.0, 4.059, 0.0], [0.0, 0.0, 46.08]], "symbols": "Ag Br Ag Br Ag Br Ag Br Ag Br Ag Br Ag Br Ag Br Ti Al Ti Al Ti Al Ti Al Ti Al Ti Al", "substrate_atoms": 16, "positions_from_the_learned_potential_A": [[2.03, 2.05, 7.04], [4.05, 0.02, 6.74], [0.01, 0.01, 9.6], [2.04, 2.04, 9.82], [2.03, 2.03, 12.63], [0.0, 0.0, 12.63], [0.0, 0.0, 15.5], [2.03, 2.03, 15.5], [2.03, 2.03, 18.37], [0.0, 0.0, 18.37], [0.0, 0.0, 21.24], [2.03, 2.03, 21.24], [2.85, 2.02, 23.85], [0.66, 4.05, 24.28], [0.59, 0.0, 27.27], [2.62, 2.02, 26.76], [2.59, 4.03, 39.33], [0.56, 2.0, 39.34], [2.59, 2.0, 37.38], [0.56, 4.03, 37.43], [2.59, 4.03, 35.44], [0.56, 2.0, 35.44], [2.59, 2.0, 33.52], [0.56, 4.03, 33.49], [2.59, 4.03, 31.57], [0.56, 2.0, 31.5], [2.59, 2.0, 29.4], [0.56, 4.03, 29.76]], "relaxed_positions_A": [[2.03, 2.05, 7.04], [4.05, 0.02, 6.74], [0.01, 0.01, 9.6], [2.04, 2.04, 9.82], [2.03, 2.03, 12.63], [0.0, 0.0, 12.63], [0.0, 0.0, 15.5], [2.03, 2.03, 15.5], [2.03, 2.03, 18.37], [0.0, 0.0, 18.37], [0.0, 0.0, 21.24], [2.03, 2.03, 21.24], [2.63, 2.02, 23.94], [0.52, 4.05, 24.16], [0.55, 0.01, 27.37], [2.57, 2.03, 26.77], [2.58, 4.02, 39.41], [0.55, 2.0, 39.42], [2.58, 2.0, 37.46], [0.55, 4.03, 37.51], [2.58, 4.03, 35.52], [0.55, 2.0, 35.53], [2.58, 2.0, 33.59], [0.55, 4.03, 33.55], [2.58, 4.03, 31.64], [0.55, 2.0, 31.54], [2.58, 1.99, 29.47], [0.55, 4.03, 29.82]], "largest_force_eV_per_A": 0.034}, "notes_on_the_results": {"warnings": ["The Fermi level has reached r²SCAN's own conduction band, whose carriers hold it back, so the barriers are less sure. The edges are read just behind the relaxed atoms.", "A negative barrier's size isn't reliable, since the edges were corrected after the charge had settled, and the k-mesh misses the band's extremum. It means that there is little or no barrier, and that the other is about the gap."]}, "run_times": ["structure search with the learned potential PET-MAD and D3 (28 atoms): 94 s on 16 vCPUs (AMD EPYC).", "r²SCAN+rVV10 potentials and edges of a bulk crystal in our DFT code (2 atoms): 5 s on 16 vCPUs (AMD EPYC).", "HSE06 band edges of a bulk crystal in our DFT code (2 atoms): 5 s on 16 vCPUs (AMD EPYC).", "r²SCAN+rVV10 relaxation of a slab in our DFT code, 3 runs (12 to 28 atoms): 24 to 63 s each on 16 vCPUs (AMD EPYC, Intel Xeon).", "r²SCAN+rVV10 single point of a slab in our DFT code, 3 runs (12 to 28 atoms): 8 to 126 s each on 16 vCPUs (AMD EPYC, Intel Xeon)."]}